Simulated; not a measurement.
{"material": "I-42d CuInSe₂(110) on P6₃/mmc SrCuAs(10-12)", "family": "junctions of semiconductors and insulators", "design": {"substrate": "SrCuAs", "film": "CuInSe2", "fit": 1}, "method": "One abrupt interface between two stoichiometric slabs in vacuum, at 0 K, with the film strained to the substrate. Indices are on the axes of each space group's standard setting. Each crystal was relaxed beforehand in r²SCAN+rVV10 in VASP. The learned potential PET-MAD ranked its faces and endings, and with D3 chose the arrangement, and but for magnetic metals and some other magnets set the film's thinning and inner displacements and each slab's far face, which DFT holds as they are. r²SCAN+rVV10 in our DFT code (PAW, 480 eV, dipole correction) relaxed up to 6 Å on each side of the interface, and the same atoms of each slab alone, for up to three pairs of endings. The values are those of the pair with the highest work of separation less the cost of its two cuts, which is the potential's less what the bare slabs gain in DFT. Band edges are those of the unstrained bulk crystals in HSE06, plus any spin–orbit shift from r²SCAN in VASP, lined up by the atoms' potentials in each slab's middle, and followed to the interface along any field there.", "check_against_measurements": {"summary": "The valence offsets were compared with published measurements on 103 pairs, whatever face was measured, and the conduction offsets on 40, many of them derived from measured gaps. They were 0.91 and 0.93 eV off (root mean square). Half of the valence offsets were within 0.38 eV, but 19 missed by over 1 eV, and the worst by 3.9 eV. Sorted afterwards, those with a face that is said to be made neutral by a partly filled plane, or with a warning of a field, did no better than predicting no change, and those with a gap of over 6 eV were about 1.2 eV off. The work and the dipole are unchecked. About a fifth of the library was added after this comparison: most of its magnets, ordered alloys and semimetals, every crystal of over 24 atoms, and those with Pr, Nd or a noble gas.", "properties": {"valence offset": {"bar": "missed, with a mean error in a change of 0.92 eV, against a bar of 0.35 and 1.76 for predicting no change", "least_change_taken_as_resolved": "0.95 eV"}, "conduction offset": {"bar": "missed, with a mean error in a change of 0.70 eV, against a bar of 0.35 and 1.42 for predicting no change", "least_change_taken_as_resolved": "0.95 eV"}}}, "known_limit": "Our DFT code often warns that a k-mesh, which is shifted off Γ, lacks the crystal's symmetry. For 107 bulk crystals with that warning, the HSE06 gaps were within 0.1 eV of VASP's. Its effect on the slabs is untested.", "warnings": ["Nothing tests how far the two crystals would react in time, or whether this interface could be grown. Other faces, endings or oxygen contents can give very different values."], "caution": "Some of these results are doubtful; see the notes after them.", "substrate": {"formula": "SrCuAs", "space_group": "P6_3/mmc", "lattice_lengths_A": [4.242, 4.242, 8.512], "face": "(10-12)", "cells_in_the_ending": 1, "outer_planes_before_relaxing": "CuAs, Sr₂ at 0.5 Å, CuAs at 0.9 Å, CuAs at 2.8 Å", "on_the_relaxed_bare_face": "each element's outermost atom lies at a depth of 0.0 Å for As, 0.1 Å for Cu and 0.2 Å for Sr", "hse06_gap_eV": 0.52, "r2scan_rvv10_gap_without_spin_orbit_coupling_eV": 0.11, "spin_orbit_coupling_included": true, "bare_ionisation_energy_eV": 3.25, "bare_electron_affinity_eV": 2.73}, "film": {"formula": "CuInSe2", "space_group": "I-42d", "lattice_lengths_A": [5.786, 5.786, 11.613], "face": "(110)", "cells_in_the_ending": 1, "outer_planes_before_relaxing": "CuInSe₂, CuInSe₂ at 2.2 Å", "on_the_relaxed_bare_face": "each element's outermost atom lies at a depth of 0.0 Å for Se, 0.8 Å for In and 0.8 Å for Cu", "note": "The lattice lengths are the unstrained crystal's, and the bare levels the strained film's.", "hse06_gap_eV": 0.74, "r2scan_rvv10_gap_without_spin_orbit_coupling_eV": 0.03, "spin_orbit_coupling_included": true, "bare_ionisation_energy_eV": 5.52, "bare_electron_affinity_eV": 4.78}, "fit": "2 cells of CuInSe₂(110) on 2 of SrCuAs(10-12), with [1-10] along [1-210], in 95.4 Å² and 184 atoms; the film is strained by +3.7% and −3.2% in the plane and +0.6% along its normal", "values": {"valence_offset_eV": -0.89, "conduction_offset_eV": -0.68, "work_of_separation_J_per_m2": 1.19, "shortest_distance_across_A": 2.35, "interface_dipole_eV": 1.37, "alignment": "a broken gap (type III), with the lower conduction edge in CuInSe₂ and the higher valence edge in SrCuAs"}, "standard_errors": {"valence_offset_eV": 0.2, "conduction_offset_eV": 0.2, "interface_dipole_eV": 0.2}, "definitions": {"valence_offset_eV": "The film's valence edge less the substrate's.", "conduction_offset_eV": "The film's conduction edge less the substrate's.", "work_of_separation_J_per_m2": "The energy to part the interface into two relaxed slabs, with the film still strained.", "shortest_distance_across_A": "The shortest distance between an atom of the substrate and one of the film.", "interface_dipole_eV": "How far joining raises the film's levels against the substrate's, from where a common vacuum level puts them.", "standard_errors": "Rough allowances for tied endings, a field in a slab, charge in r²SCAN's bands or a semimetal's gap on the k-mesh. They aren't statistical, and leave out the method's own error."}, "search": ["the learned potential PET-MAD, with D3's dispersion, relaxed 32 placings, and has a work of separation of 1.25 J/m² for this one", "SrCuAs ends, before relaxing and in one cell of its face, in CuAs, Sr₂ at 0.5 Å, CuAs at 0.9 Å, CuAs at 2.8 Å", "CuInSe₂ ends, before relaxing and in one cell of its face, in CuInSe₂, CuInSe₂ at 2.2 Å"], "other_endings": [], "bonding": "shortest distance across 2.35 Å (Cu–As, the film's atom first); contacts within 1.17 times their covalent radii and 0.7 Å of both atoms' shortest: Cu–As 2.1 per nm² at 2.35–2.70 Å, Se–Cu 2.1 per nm² at 2.52–2.53 Å, In–As 2.1 per nm² at 2.59–2.84 Å, Cu–Cu 2.1 per nm² at 2.59–2.70 Å, In–Cu 2.1 per nm² at 2.76–2.85 Å, Se–Sr 6.3 per nm² at 2.94–3.23 Å, Cu–Sr 1.0 per nm² at 3.20 Å", "structure": {"cell_A": [[8.484, 0.0, 0.0], [0.0, 11.245, 0.0], [0.0, 0.0, 57.6]], "symbols": "Cu As Sr Sr Cu As Cu As Sr Sr Cu As Cu As Sr Sr Cu As Cu As Sr Sr Cu As Cu As Sr Sr Cu As Cu As Sr Sr Cu As Cu As Sr Sr Cu As Cu As Sr Sr Cu As Cu As Sr Sr Cu As Cu As Sr Sr Cu As Cu As Sr Sr Cu As Cu As Sr Sr Cu As Cu As Sr Sr Cu As Cu As Sr Sr Cu As Cu As Sr Sr Cu As Cu As Sr Sr Cu As Se Cu In Se Se Cu In Se Se Cu In Se Se Cu In Se Se Cu In Se Se Cu In Se Se Cu In Se Se Cu In Se Se Cu In Se Se Cu In Se Se Cu In Se Se Cu In Se Se Cu In Se Se Cu In Se Se Cu In Se Se Cu In Se Se Cu In Se Se Cu In Se Se Cu In Se Se Cu In Se Se Cu In Se Se Cu In Se", "substrate_atoms": 96, "positions_from_the_learned_potential_A": [[2.12, 2.64, 7.44], [4.24, 8.1, 7.25], [2.12, 5.86, 7.48], [8.48, 11.2, 7.66], [2.12, 8.89, 8.06], [8.48, 3.28, 7.98], [4.24, 4.89, 9.86], [2.12, 10.56, 9.91], [8.48, 8.09, 10.39], [2.12, 2.48, 10.45], [8.48, 0.08, 10.84], [2.12, 5.66, 10.8], [2.12, 7.28, 12.68], [4.24, 1.65, 12.68], [2.12, 10.49, 13.15], [0.0, 4.87, 13.15], [2.12, 2.45, 13.61], [0.0, 8.08, 13.61], [4.24, 9.68, 15.47], [2.12, 4.05, 15.47], [0.0, 1.64, 15.93], [2.12, 7.27, 15.93], [0.0, 4.85, 16.39], [2.12, 10.48, 16.39], [2.12, 0.83, 18.25], [4.24, 6.45, 18.25], [2.12, 4.04, 18.71], [0.0, 9.67, 18.71], [2.12, 7.25, 19.17], [0.0, 1.63, 19.17], [4.24, 3.23, 21.03], [2.12, 8.86, 21.03], [0.0, 6.44, 21.49], [2.12, 0.82, 21.49], [0.0, 9.66, 21.95], [2.12, 4.03, 21.95], [2.13, 5.6, 23.82], [4.25, 0.05, 23.79], [2.12, 8.82, 24.2], [8.47, 3.23, 24.29], [2.12, 0.77, 24.72], [0.0, 6.38, 24.7], [4.23, 8.04, 26.46], [2.11, 2.42, 26.64], [0.0, 11.2, 27.03], [2.11, 5.8, 27.16], [8.45, 3.09, 27.6], [2.13, 8.88, 27.22], [6.36, 2.64, 7.44], [8.48, 8.1, 7.25], [6.36, 5.86, 7.48], [4.24, 11.2, 7.66], [6.36, 8.89, 8.06], [4.24, 3.28, 7.98], [8.48, 4.89, 9.86], [6.36, 10.56, 9.91], [4.24, 8.09, 10.39], [6.36, 2.48, 10.45], [4.24, 0.08, 10.84], [6.36, 5.66, 10.8], [6.36, 7.28, 12.68], [8.48, 1.65, 12.68], [6.36, 10.49, 13.15], [4.24, 4.87, 13.15], [6.36, 2.45, 13.61], [4.24, 8.08, 13.61], [8.48, 9.68, 15.47], [6.36, 4.05, 15.47], [4.24, 1.64, 15.93], [6.36, 7.27, 15.93], [4.24, 4.85, 16.39], [6.36, 10.48, 16.39], [6.36, 0.83, 18.25], [8.48, 6.45, 18.25], [6.36, 4.04, 18.71], [4.24, 9.67, 18.71], [6.36, 7.25, 19.17], [4.24, 1.63, 19.17], [8.48, 3.23, 21.03], [6.36, 8.86, 21.03], [4.24, 6.44, 21.49], [6.36, 0.82, 21.49], [4.24, 9.66, 21.95], [6.36, 4.03, 21.95], [6.37, 5.61, 23.81], [8.48, 0.05, 23.79], [6.36, 8.82, 24.19], [4.25, 3.23, 24.29], [6.36, 0.8, 24.75], [4.25, 6.37, 24.71], [0.03, 8.05, 26.47], [6.36, 2.41, 26.66], [4.23, 11.15, 27.06], [6.4, 5.7, 27.09], [4.25, 3.01, 27.59], [6.37, 8.8, 27.2], [8.39, 10.64, 50.19], [6.31, 9.62, 49.49], [6.49, 4.09, 49.52], [4.41, 10.7, 50.35], [6.48, 7.7, 48.12], [4.19, 0.51, 48.23], [8.41, 0.83, 48.03], [6.14, 2.09, 47.91], [4.12, 10.55, 46.12], [2.1, 9.2, 46.01], [6.37, 9.2, 45.99], [0.11, 10.59, 45.87], [6.46, 2.15, 44.06], [4.22, 6.39, 43.94], [4.22, 0.77, 43.94], [6.22, 7.76, 43.82], [8.34, 10.58, 42.0], [6.34, 9.2, 41.88], [2.1, 9.21, 41.88], [4.35, 10.58, 41.75], [6.46, 7.77, 39.94], [4.22, 0.77, 39.82], [8.47, 0.77, 39.82], [6.22, 2.14, 39.7], [4.1, 10.58, 37.88], [2.1, 9.2, 37.77], [6.35, 9.21, 37.76], [0.1, 10.58, 37.64], [6.46, 2.15, 35.82], [4.22, 6.39, 35.7], [4.22, 0.77, 35.7], [6.22, 7.76, 35.58], [8.33, 10.49, 33.86], [6.36, 9.07, 33.56], [2.1, 9.14, 33.58], [4.37, 10.5, 33.6], [6.51, 7.63, 31.61], [4.28, 0.92, 31.89], [8.45, 0.91, 31.89], [6.24, 2.25, 31.45], [4.12, 10.79, 29.97], [2.25, 9.32, 29.52], [6.27, 9.41, 29.72], [0.15, 10.58, 29.91], [4.15, 5.02, 50.19], [2.07, 4.0, 49.49], [2.24, 9.71, 49.52], [0.17, 5.07, 50.35], [2.24, 2.08, 48.12], [8.43, 6.13, 48.23], [4.17, 6.45, 48.03], [1.9, 7.71, 47.91], [8.36, 4.93, 46.12], [6.34, 3.57, 46.01], [2.13, 3.58, 45.99], [4.35, 4.97, 45.87], [2.22, 7.77, 44.06], [8.46, 0.77, 43.94], [8.47, 6.39, 43.94], [1.98, 2.14, 43.82], [4.1, 4.95, 42.0], [2.1, 3.58, 41.88], [6.35, 3.58, 41.88], [0.1, 4.96, 41.75], [2.22, 2.15, 39.94], [8.46, 6.39, 39.82], [4.22, 6.39, 39.82], [1.98, 7.76, 39.7], [8.34, 4.95, 37.88], [6.34, 3.58, 37.77], [2.1, 3.58, 37.76], [4.35, 4.96, 37.64], [2.22, 7.77, 35.82], [8.46, 0.77, 35.7], [8.47, 6.39, 35.7], [1.98, 2.14, 35.58], [4.1, 4.99, 33.76], [2.07, 3.68, 33.75], [6.34, 3.64, 33.67], [0.09, 5.0, 33.49], [2.24, 2.21, 31.86], [0.04, 6.28, 31.42], [4.23, 6.35, 31.55], [2.0, 7.7, 31.34], [8.48, 4.89, 29.35], [6.41, 3.33, 29.23], [2.08, 3.03, 29.41], [4.3, 4.87, 29.3]], "relaxed_positions_A": [[2.12, 2.64, 7.44], [4.24, 8.1, 7.25], [2.12, 5.86, 7.48], [8.48, 11.2, 7.66], [2.12, 8.89, 8.06], [8.48, 3.28, 7.98], [4.24, 4.89, 9.86], [2.12, 10.56, 9.91], [8.48, 8.09, 10.39], [2.12, 2.48, 10.45], [8.48, 0.08, 10.84], [2.12, 5.66, 10.8], [2.12, 7.28, 12.68], [4.24, 1.65, 12.68], [2.12, 10.49, 13.15], [0.0, 4.87, 13.15], [2.12, 2.45, 13.61], [0.0, 8.08, 13.61], [4.24, 9.68, 15.47], [2.12, 4.05, 15.47], [0.0, 1.64, 15.93], [2.12, 7.27, 15.93], [0.0, 4.85, 16.39], [2.12, 10.48, 16.39], [2.12, 0.83, 18.25], [4.24, 6.45, 18.25], [2.12, 4.04, 18.71], [0.0, 9.67, 18.71], [2.12, 7.25, 19.17], [0.0, 1.63, 19.17], [4.24, 3.23, 21.03], [2.12, 8.86, 21.03], [0.0, 6.44, 21.49], [2.12, 0.82, 21.49], [0.0, 9.66, 21.95], [2.12, 4.03, 21.95], [2.12, 5.59, 23.83], [4.25, 0.05, 23.8], [2.12, 8.8, 24.21], [8.47, 3.22, 24.29], [2.12, 0.73, 24.74], [-0.0, 6.36, 24.71], [4.23, 8.01, 26.48], [2.11, 2.41, 26.66], [0.01, 11.16, 27.06], [2.11, 5.8, 27.14], [8.45, 3.04, 27.64], [2.12, 8.87, 27.21], [6.36, 2.64, 7.44], [8.48, 8.1, 7.25], [6.36, 5.86, 7.48], [4.24, 11.2, 7.66], [6.36, 8.89, 8.06], [4.24, 3.28, 7.98], [8.48, 4.89, 9.86], [6.36, 10.56, 9.91], [4.24, 8.09, 10.39], [6.36, 2.48, 10.45], [4.24, 0.08, 10.84], [6.36, 5.66, 10.8], [6.36, 7.28, 12.68], [8.48, 1.65, 12.68], [6.36, 10.49, 13.15], [4.24, 4.87, 13.15], [6.36, 2.45, 13.61], [4.24, 8.08, 13.61], [8.48, 9.68, 15.47], [6.36, 4.05, 15.47], [4.24, 1.64, 15.93], [6.36, 7.27, 15.93], [4.24, 4.85, 16.39], [6.36, 10.48, 16.39], [6.36, 0.83, 18.25], [8.48, 6.45, 18.25], [6.36, 4.04, 18.71], [4.24, 9.67, 18.71], [6.36, 7.25, 19.17], [4.24, 1.63, 19.17], [8.48, 3.23, 21.03], [6.36, 8.86, 21.03], [4.24, 6.44, 21.49], [6.36, 0.82, 21.49], [4.24, 9.66, 21.95], [6.36, 4.03, 21.95], [6.36, 5.59, 23.82], [8.48, 0.05, 23.8], [6.36, 8.81, 24.2], [4.25, 3.22, 24.29], [6.36, 0.77, 24.77], [4.25, 6.36, 24.71], [0.02, 8.02, 26.48], [6.37, 2.42, 26.66], [4.22, 11.13, 27.08], [6.38, 5.69, 27.08], [4.26, 2.97, 27.61], [6.36, 8.79, 27.21], [8.39, 10.66, 50.21], [6.31, 9.64, 49.51], [6.49, 4.11, 49.54], [4.41, 10.72, 50.37], [6.48, 7.72, 48.14], [4.19, 0.53, 48.25], [8.41, 0.85, 48.05], [6.14, 2.11, 47.93], [4.12, 10.57, 46.14], [2.1, 9.22, 46.04], [6.38, 9.22, 46.01], [0.11, 10.61, 45.89], [6.47, 2.17, 44.08], [4.22, 6.41, 43.96], [4.23, 0.79, 43.96], [6.23, 7.78, 43.84], [8.35, 10.6, 42.02], [6.35, 9.22, 41.9], [2.11, 9.22, 41.9], [4.35, 10.6, 41.78], [6.47, 7.79, 39.96], [4.22, 0.79, 39.84], [8.47, 0.79, 39.84], [6.23, 2.16, 39.72], [4.1, 10.6, 37.9], [2.1, 9.22, 37.79], [6.35, 9.22, 37.78], [0.11, 10.6, 37.66], [6.47, 2.17, 35.85], [4.22, 6.41, 35.73], [4.23, 0.79, 35.73], [6.23, 7.78, 35.61], [8.33, 10.51, 33.88], [6.37, 9.1, 33.57], [2.1, 9.15, 33.58], [4.38, 10.5, 33.64], [6.51, 7.65, 31.64], [4.28, 0.92, 31.94], [8.44, 0.93, 31.9], [6.23, 2.27, 31.48], [4.11, 10.82, 30.0], [2.28, 9.34, 29.51], [6.27, 9.44, 29.72], [0.16, 10.57, 29.95], [4.15, 5.04, 50.21], [2.07, 4.02, 49.51], [2.25, 9.73, 49.54], [0.17, 5.09, 50.37], [2.24, 2.1, 48.14], [8.43, 6.15, 48.25], [4.17, 6.47, 48.05], [1.9, 7.73, 47.93], [8.36, 4.95, 46.14], [6.34, 3.59, 46.04], [2.13, 3.6, 46.01], [4.35, 4.99, 45.89], [2.22, 7.79, 44.08], [8.46, 0.79, 43.96], [8.47, 6.41, 43.96], [1.98, 2.16, 43.84], [4.1, 4.97, 42.02], [2.1, 3.6, 41.9], [6.35, 3.6, 41.9], [0.11, 4.98, 41.78], [2.22, 2.17, 39.96], [8.46, 6.41, 39.84], [4.23, 6.41, 39.84], [1.98, 7.78, 39.72], [8.35, 4.97, 37.9], [6.35, 3.6, 37.79], [2.11, 3.6, 37.78], [4.35, 4.98, 37.66], [2.22, 7.79, 35.85], [8.46, 0.79, 35.73], [8.47, 6.41, 35.73], [1.98, 2.16, 35.61], [4.1, 5.0, 33.79], [2.08, 3.7, 33.76], [6.34, 3.66, 33.68], [0.1, 5.02, 33.51], [2.25, 2.22, 31.87], [0.04, 6.3, 31.44], [4.23, 6.37, 31.56], [2.01, 7.72, 31.34], [8.47, 4.88, 29.37], [6.41, 3.3, 29.22], [2.07, 3.06, 29.43], [4.28, 4.83, 29.33]], "largest_force_eV_per_A": 0.04}, "notes_on_the_results": {"warnings": ["r²SCAN all but closes CuInSe₂'s gap, so its edges are less sure.", "In r²SCAN's narrower gaps the two crystals' bands overlap, so charge that passes between them may make the offsets too small."]}, "run_times": ["structure search with the learned potential PET-MAD and D3 (184 atoms): 282 s on 16 vCPUs (Intel Xeon).", "r²SCAN+rVV10 potentials and edges of a bulk crystal in our DFT code, 2 runs (6 to 8 atoms): 8 to 10 s each on 16 vCPUs (AMD EPYC).", "HSE06 band edges of a bulk crystal in our DFT code, 2 runs (6 to 8 atoms): 10 to 13 s each on 16 vCPUs (AMD EPYC).", "r²SCAN+rVV10 relaxation of a slab in our DFT code, 3 runs (88 to 184 atoms): 142 to 961 s each on 16 vCPUs (Intel Xeon).", "r²SCAN+rVV10 single point of a slab in our DFT code, 3 runs (88 to 184 atoms): 136 to 1,431 s each on 16 vCPUs (Intel Xeon)."]}